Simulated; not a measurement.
{"formula": "Mg6SnO8", "space_group": "Fm-3m", "property": "dielectric response", "method": {"name": "r²SCAN perturbation theory, at 0 K", "program": "dft", "known_error": "In our tests against measurements, in r²SCAN, electronic permittivities of main-group and closed-shell compounds were typically 4% too high (65 crystals), and static ones under 20 were 4% off (85, mostly measured at room temperature)."}, "notes": ["The indices and the reflectance, at normal incidence, hold well below the gap and above the vibrations, and the polarisability is by Clausius and Mossotti's relation.", "Tensors have x along a and y in the plane of a and b, and a Born tensor is that of the atom at its site's listed position, with a row for each direction of the field. An element's sites are numbered in the structure's order.", "The listed frequencies are harmonic, at Γ and transverse, with each degenerate set given once. Stability away from Γ wasn't calculated.", "The values leave out spin–orbit coupling.", "The remaining notes are on the crystal's structure and ground state.", "The gap in r²SCAN is typically 20 to 30% too narrow, by our tests."], "structure": {"cell": {"a": 8.537}, "sites": [["Mg", "24d", 0, 0.25, 0.25], ["Sn", "4a", 0, 0, 0], ["O", "8c", 0.25, 0.25, 0.25], ["O", "24e", 0.2391, 0, 0]], "relaxed_in": "r²SCAN", "starting_structure": "a guess, made by putting other elements into a known structure and scaling its cell"}, "values": {"static_permittivity": 9.7, "electronic_permittivity": 3.08, "ionic_permittivity": 6.63, "refractive_index": 1.75, "principal_refractive_indices": [1.754, 1.754, 1.754], "birefringence": 0.0, "reflectance_below_the_gap": 0.075, "electronic_polarisability_Å3_per_formula_unit": 15.2, "static_permittivity_tensor": [[9.7, 0, 0], [0, 9.7, 0], [0, 0, 9.7]], "electronic_permittivity_tensor": [[3.08, 0, 0], [0, 3.08, 0], [0, 0, 3.08]], "born_charges_e": [{"site": "Mg", "mean": 2.01, "tensor": [[2.01, 0, 0], [0, 2.01, 0.43], [0, 0.43, 2.01]]}, {"site": "Sn", "mean": 3.3}, {"site": "O1", "mean": -1.97}, {"site": "O2", "mean": -1.9, "tensor": [[-1.91, 0, 0], [0, -1.9, 0], [0, 0, -1.9]]}], "infrared_active_frequencies_cm-1": [195, 359, 371, 432, 510, 594], "permittivity_that_each_adds": [0.01, 3.01, 3.3, 0.08, 0.02, 0.21], "other_optical_frequencies_cm-1": [179, 255, 308, 310, 335, 398, 500, 532, 546, 637], "highest_polar_longitudinal_frequency_cm-1": 694}, "ground_state": {"method": "r²SCAN", "program": "dft", "energy_above_hull_meV_per_atom": 64, "magnetic_order": "none"}, "notes_on_the_results": {"notes": ["Of the 6.63 that the ions add to the mean permittivity, 3.30 comes from the vibration at 371 cm⁻¹ (kinetic energy 63% Mg and 37% O) and 3.01 from that at 359 cm⁻¹ (73% Mg and 26% O). The polar vibrations' mean frequency, weighted by what each adds and taken over inverse squares, is 370 cm⁻¹.", "The lowest optical vibration's kinetic energy is 97% Mg, and the highest one's 100% O.", "The structure's symmetry forbids piezoelectricity."]}, "run_times": {"this_property": ["r²SCAN DFPT Γ-point phonons, permittivity and Born charges with their ground state (15 atoms, 4×4×4 k-mesh, further k-points of its own for the field's response): 16 s on 16 vCPUs (AMD EPYC)."]}}